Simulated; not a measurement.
{"formula": "Ba6N2Te3", "space_group": "R-3c", "property": "Bader charges", "method": {"name": "r²SCAN+rVV10, with Bader's analysis of the density", "program": "our DFT code", "known_error": "In our tests on over 100 crystals, our DFT code's and VASP's mean charges of an element differed by 0.01 e in the median, and by about 0.3 e at most, in perchlorates, where our DFT code's match a calculation with all the electrons."}, "notes": ["Sites are numbered by element in the order of the structure's list, and are given only where an element's atoms differ by 0.05 e or more.", "A Bader charge is not an oxidation state: in a salt it's usually smaller, and in an alloy it also counts how the atoms share the space.", "Our own script averages the atoms' charges, and gives any maximum of the density on a bond between two like atoms of a non-metal or metalloid to those atoms.", "The values leave out spin–orbit coupling.", "The remaining notes are on the crystal's structure and ground state.", "The gap in r²SCAN+rVV10 is typically 20 to 30% too narrow, by our tests."], "values": {"mean_charges_e": {"Ba": 1.33, "N": -1.83, "Te": -1.43}, "charges_of_unlike_sites_e": {"N1": -1.86, "N2": -1.8}, "mean_basin_volumes_Å3": {"Ba": 28.5, "N": 20.7, "Te": 53.0}}, "structure": {"cell": {"a": 13.337, "c": 14.47}, "sites": [["Ba", "36f", 0.0311, 0.1681, 0.3788], ["N", "6a", 0, 0, 0.25], ["N", "6b", 0, 0, 0], ["Te", "18e", 0.3894, 0, 0.25]], "relaxed_in": "r²SCAN+rVV10", "starting_structure": "a guess, made by putting other elements into another crystal's structure, and relaxing or resizing it with learned potentials"}, "ground_state": {"method": "r²SCAN+rVV10", "program": "our DFT code", "energy_above_hull_meV_per_atom": 0, "magnetic_order": "none"}, "run_times": {"this_property": ["Our DFT code, r²SCAN+rVV10 single point with Bader charges (22 atoms, 54 k-points): 26 s on 16 vCPUs (AMD EPYC)."]}}